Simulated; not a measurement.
{"material": "Fd-3m LiGa(100) on Cc Ga₂S₃(010)", "family": "metals on semiconductors and insulators", "design": {"substrate": "Ga2S3", "film": "LiGa", "fit": 1}, "method": "Our DFT code. r²SCAN+rVV10 with PAW at 480 eV and a dipole correction, on two stoichiometric slabs that meet at one interface, in vacuum. A metal's slab is about 12 Å thick, and another's about 18 to 22 Å, or less in the densest crystals. The learned potential PET-MAD, with D3, thins the strained film, relaxes each slab's far face, and searches the placings of a few stored endings. It moves a magnetic metal, and some other magnets, only as a whole, and those thin as a usual metal does. For up to three pairs of endings, DFT then relaxes up to 6 Å on each side of the interface, with the rest of the film rigid, and the same atoms of each slab alone. The values are those of the pair with the highest work of separation less the cost of its two cuts, which is the potential's less what the bare slabs gain in DFT. Band edges are the unstrained bulk crystals' in HSE06, plus spin–orbit shifts from r²SCAN in VASP where an element is as heavy as Cu (in a magnet, only with Se, Br, Te or I). They are lined up by the atoms' potentials in each slab's middle, and followed to the interface along any field there. Where a metal's carriers enter r²SCAN's own bands, they are read just behind the relaxed atoms. The crystals were relaxed once beforehand in VASP's r²SCAN+rVV10, and PET-MAD ranked their faces.", "check_against_measurements": {"summary": "The barriers were compared with published measurements on 249 pairs, whatever face was measured and with a pair's two barriers related by its measured gap, and were 0.45 eV off for electrons and 0.53 for holes (root mean square), with the largest misses on wide gaps. Their differences between two substrates under one metal beat predicting none, though for electrons only narrowly without the gaps of over 5 eV, but those between two metals on one substrate didn't: they were 0.44 eV off against 0.38, though 70% of those measured at 0.2 eV or more had the right sign. The works were compared with those of 62 pairs, mostly from liquid drops on ceramics or glass and then raised by 28% (the median by which the solid metals' calculated surface energies exceed their liquids' measured surface tensions), and were 0.76 J/m² too high on average, most of all on nitrides, SiC and diamond, and their differences were worse than predicting none (1.04 against 0.54 J/m²). The dipole is unchecked. Where two metals' barriers were calculated to differ by 0.65 eV or more, the measured difference was typically a third of that, so a ranking of metals is the calculation's, and may not hold in real contacts. The 25 electron barriers that were calculated at 0.6 eV or less, with 1.5 eV or more for holes, were 0.5 eV too low on average. About a fifth of the library was added after this comparison: most of its magnets, ordered alloys and semimetals, every crystal of over 24 atoms, and those with Pr, Nd or a noble gas. Eleven electron barriers with those metals, seven of them Cr's, were then 0.77 eV off, or 0.43 without Cr on BN, which was 2.2 eV too low. Three more were stopped unfinished.", "properties": {"electron barrier": {"bar": "missed, with an error in a change of substrate of 0.63 eV, against a bar of 0.40 and 1.31 for predicting no change", "least_change_taken_as_resolved": "0.65 eV"}, "hole barrier": {"bar": "missed, with an error in a change of substrate of 0.80 eV, against a bar of 0.40 and 1.71 for predicting no change", "least_change_taken_as_resolved": "0.8 eV"}}, "failed": {"a barrier's change between two metals on one substrate": "an error of 0.44 eV, against a bar of 0.40 and 0.38 for predicting no change", "work of separation": "an error in a change of 1.04 J/m², against a bar of 0.45 and 0.54 for predicting no change"}}, "known_limit": "Against measurements of liquid metals on crystals with a gap, this method's works of separation did worse than predicting no change. They are those of ideal, clean faces, and can be many times the measured ones, above all on diamond, SiC and nitrides. Our DFT code often warns that a k-mesh, which is shifted off Γ, lacks the crystal's symmetry. For 107 bulk crystals with that warning, the HSE06 gaps were within 0.1 eV of VASP's. Its effect on the slabs is untested.", "no_result": "In the learned potential PET-MAD the two crystals' atoms mix at once, so the search found no abrupt interface.", "run_times": ["HSE06 band edges of a bulk crystal in our DFT code (10 atoms): 13 s on 16 vCPUs (AMD EPYC).", "r²SCAN+rVV10 potentials and edges of a bulk crystal in our DFT code (10 atoms): 16 s on 16 vCPUs (Intel Xeon)."]}